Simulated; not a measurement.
{"formula": "MgRhGa4", "space_group": "Pmma", "property": "orbital make-up of the electronic states", "method": {"name": "r²SCAN, with Löwdin's projections of the states", "program": "our DFT code", "known_error": "In our tests on 61 crystals, our DFT code and VASP agreed within 0.05 eV on a centre and 1 point on a share nine times in ten, but another choice of orbitals often changes a share by 10 to 60% of itself, and typically moves a centre by 0.1 eV, or by 0.3 for an early metal's d and 0.7 for a metal's p."}, "notes": ["Our DFT code projects the states on free atoms' orbitals, made orthogonal by Löwdin's method, and our own script averages over energy, so counts and shares are approximate.", "A shell's centre is the mean energy of the middle 80% of its filled states, over all its element's atoms, and its marks are the means around their 10% and 90% points. Its count includes its share of the bonds, so a formally empty shell has one too.", "Energies are from the Fermi level, and states are counted down to −12 eV, or −17 for Ga 4s and Ga 4p. A shell may have gaps between its marks, so its centre is a mean and needn't be a level. Weight in a distant band can pull a mark far out, and the centre too.", "Densities of states are of both spins, and are converged to about 5%, except beside narrow peaks and in dips. Those at the Fermi level are averaged over about 0.1 eV, so beside a steep edge they take in its tail.", "The rest of the states lies in shells that aren't named, such as most elements' outer s, or in no orbital, as between the atoms. Most metals' empty p shells aren't projected on, so their neighbours' counts and shares take in part of that weight."], "values": {"filled_shells": {"Rh 4d": {"electrons_per_atom": 8.4, "centre_eV": -3.33, "lower_mark_eV": -5.3, "upper_mark_eV": -1.5}, "Ga 4s": {"electrons_per_atom": 1.1, "centre_eV": -6.66, "lower_mark_eV": -10.1, "upper_mark_eV": -2.4}, "Ga 4p": {"electrons_per_atom": 2.2, "centre_eV": -3.86, "lower_mark_eV": -8.6, "upper_mark_eV": -0.8}}, "states_at_the_fermi_level_per_eV_per_atom": 0.21, "mean_states_per_eV_per_atom_in_ranges_from_the_fermi_level": {"−1.5 to 0 eV": 0.36, "−0.3 to 0 eV": 0.21, "0 to 0.3 eV": 0.22, "0 to 1.5 eV": 0.29}, "shares_at_the_fermi_level_percent": {"Ga 4p": 58, "Rh 4d": 18, "Ga 4s": 12, "the rest": 12}, "states_at_the_fermi_level_per_eV_per_atom_of_its_element": {"Rh 4d": 0.23, "Ga 4s": 0.039, "Ga 4p": 0.19}}, "structure": {"cell": {"a": 8.029, "b": 3.818, "c": 6.61}, "sites": [["Mg", "2e", 0.25, 0, 0.4052], ["Rh", "2e", 0.25, 0, 0.8026], ["Ga", "2a", 0, 0, 0], ["Ga", "2f", 0.25, 0.5, 0.0783], ["Ga", "4j", 0.0559, 0.5, 0.6827]], "relaxed_in": "r²SCAN", "starting_structure": "a guess, made by putting other elements into a known structure and scaling its cell"}, "ground_state": {"method": "r²SCAN", "program": "our DFT code", "energy_above_hull_meV_per_atom": 31, "magnetic_order": "none"}, "notes_on_the_results": {"notes": ["Within 1.5 eV of the Fermi level the density of states, per eV and atom and averaged over about 0.1 eV, is highest (0.47) at the lower end of that range. Within 1.5 eV of the Fermi level it is lowest (0.21) at −0.10 eV."]}, "run_times": {"this_property": ["Our DFT code, r²SCAN single point with density of states (12 atoms, 270 k-points, 1,360-point k-mesh for the density of states): 29 s on 16 vCPUs (AMD EPYC)."]}}